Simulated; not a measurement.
{"series": "Adsorption of the compounds M(NMe2)4 on Si₀.₅Ge₀.₅(100), with OH on each dimer's Si and H on its Ge, on alternate sides of the row", "what_changes": "the central atom M", "about": "These values are gathered from the members' own records, and the series may have further members that aren't given here. A pair of members is compared in the methods that have both. The methods disagree on it if two put it in opposite orders, each by more than any stated margin, and it's otherwise too close to tell if one is within that margin. Signs are counted likewise. A percentage is null where the mean size is within the margin. Agreement between methods doesn't show that they're right.", "quantities": [{"quantity": "adsorption energy, in eV", "methods_and_checks": ["Plane-wave PAW DFT, with one adsorbate in a periodic slab's cell. A learned potential proposed the poses, r²SCAN+rVV10 relaxed the best, and the other functionals took its lowest structure, which they relaxed again on metals and left as it was elsewhere, so another form may be lower in them. Each value is for the lowest structure found in which the adsorbate stays whole, counted from the clean slab and the free adsorbate, and is negative for binding. A member that reacted in every start, or in effect in its lowest structure, is missing. Reactions weren't searched for and no barrier was calculated, so a member with no remark on a lower product may be only metastable too. Members can also differ in their cell, as each one's coverage shows, and unlike surfaces in their slab's thickness and in how fully they're ended."], "members": [{"member": "Ti(NMe2)4", "note": "0.8 per nm²; hydrogen-bonded; its class is unchecked against measurements", "r²SCAN+rVV10": -1.05, "rev-vdW-DF2": -0.91, "RPBE-D3": -1.01, "HSE06-D3": -1.05, "ωB97M-V": -1.03}, {"member": "Zr(NMe2)4", "note": "0.8 per nm²; Zr bonded to the surface's O at 2.23 Å; the search also met a lower product of a reaction, at -2.43 eV in r²SCAN+rVV10; its class is unchecked against measurements", "r²SCAN+rVV10": -1.25, "rev-vdW-DF2": -1.1, "RPBE-D3": -0.94, "HSE06-D3": -1.31, "ωB97M-V": -1.38}, {"member": "Sn(NMe2)4", "note": "0.8 per nm²; hydrogen-bonded; the search also met a lower product of a reaction, at -2.27 eV in r²SCAN+rVV10; its class is unchecked against measurements", "r²SCAN+rVV10": -1.2, "rev-vdW-DF2": -1.09, "RPBE-D3": -1.06, "HSE06-D3": -1.19, "ωB97M-V": -1.17}, {"member": "Hf(NMe2)4", "note": "0.8 per nm²; Hf bonded to the surface's O at 2.19 Å; the search also met a lower product of a reaction, at -2.48 eV in r²SCAN+rVV10; its class is unchecked against measurements", "r²SCAN+rVV10": -1.2, "rev-vdW-DF2": -1.04, "RPBE-D3": -0.87, "HSE06-D3": -1.26, "ωB97M-V": -1.33}], "agreement": {"margin": 0.05, "all methods": {"on_each_member's_sign": {"agree": 4, "disagree": 0}, "on_each_pair's_order": {"agree": 0, "disagree": 4, "too_close_to_tell": 2}}, "rev-vdW-DF2 against r²SCAN+rVV10": {"on_each_member's_sign": {"agree": 4, "disagree": 0}, "on_each_pair's_order": {"agree": 3, "disagree": 0, "too_close_to_tell": 3}, "mean_difference": 0.14, "mean_absolute_difference_as_percent_of_the_mean_size": 11.9, "mean_absolute_difference_in_changes_between_members_as_percent_of_their_mean_size": 26.7}, "RPBE-D3 against r²SCAN+rVV10": {"on_each_member's_sign": {"agree": 4, "disagree": 0}, "on_each_pair's_order": {"agree": 0, "disagree": 2, "too_close_to_tell": 4}, "mean_difference": 0.205, "mean_absolute_difference_as_percent_of_the_mean_size": 17.4, "mean_absolute_difference_in_changes_between_members_as_percent_of_their_mean_size": 173.3}, "HSE06-D3 against r²SCAN+rVV10": {"on_each_member's_sign": {"agree": 4, "disagree": 0}, "on_each_pair's_order": {"agree": 3, "disagree": 0, "too_close_to_tell": 3}, "mean_difference": -0.0275, "mean_absolute_difference_as_percent_of_the_mean_size": 2.8, "mean_absolute_difference_in_changes_between_members_as_percent_of_their_mean_size": 45.0}, "ωB97M-V against r²SCAN+rVV10": {"on_each_member's_sign": {"agree": 4, "disagree": 0}, "on_each_pair's_order": {"agree": 3, "disagree": 0, "too_close_to_tell": 3}, "mean_difference": -0.0525, "mean_absolute_difference_as_percent_of_the_mean_size": 6.6, "mean_absolute_difference_in_changes_between_members_as_percent_of_their_mean_size": 105.0}}}]}